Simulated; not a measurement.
{"formula": "CrVSe5", "space_group": "P2_1/m", "property": "Bader charges", "method": {"name": "r²SCAN+rVV10, with Bader's analysis of the density", "program": "our DFT code", "known_error": "In our tests on over 100 crystals, our DFT code's and VASP's mean charges of an element differed by 0.01 e in the median, and by about 0.3 e at most, in perchlorates, where our DFT code's match a calculation with all the electrons."}, "notes": ["Sites are numbered by element in the order of the structure's list, and are given only where an element's atoms differ by 0.05 e or more.", "A Bader charge is not an oxidation state: in a salt it's usually smaller, and in an alloy it also counts how the atoms share the space.", "Our own script averages the atoms' charges, and gives any maximum of the density on a bond between two like atoms of a non-metal or metalloid to those atoms.", "Electrons between the atoms, as in an electride, count as an atom's unless the density has a maximum there.", "The remaining notes are on the crystal's structure and ground state.", "A non-collinear magnetic order, of which none was calculated, may be lower.", "Without a U, r²SCAN+rVV10 can turn an insulating sulfide or selenide with moments into a metal, as r²SCAN did GaV₄S₈ in our tests, though most such metals had no gap in HSE06 either.", "r²SCAN+rVV10 can give a metal moments that are too large, or that the real one lacks, and can choose the wrong order."], "caution": "The crystal's structure or ground state is in some doubt; see the notes after the results.", "values": {"mean_charges_e": {"Cr": 1.21, "V": 1.39, "Se": -0.52}, "charges_of_unlike_sites_e": {"Se1": -0.71, "Se2": -0.73, "Se3": -0.28, "Se4": -0.24, "Se5": -0.64}, "mean_basin_volumes_Å3": {"Cr": 10.3, "V": 9.5, "Se": 25.1}}, "structure": {"cell": {"a": 9.186, "b": 3.389, "c": 10.381, "beta": 115.91}, "sites": [["Cr", "2e", 0.063, 0.25, 0.3877], ["V", "2e", 0.7732, 0.25, 0.8679], ["Se", "2e", 0.0184, 0.25, 0.1309], ["Se", "2e", 0.1511, 0.25, 0.6509], ["Se", "2e", 0.3277, 0.25, 0.0028], ["Se", "2e", 0.4554, 0.25, 0.2498], ["Se", "2e", 0.727, 0.25, 0.5973]], "relaxed_in": "r²SCAN+rVV10", "starting_structure": "a guess, made by putting other elements into another crystal's structure, and relaxing or resizing it with learned potentials"}, "ground_state": {"method": "r²SCAN+rVV10", "program": "our DFT code", "energy_above_hull_meV_per_atom": 30, "magnetic_order": "antiferromagnetic"}, "notes_on_the_results": {"notes": ["The remaining notes are on the crystal's structure and ground state.", "In its magnetic order, a distortion strains the crystal by up to 0.7% and shifts atoms by up to 0.04 Å, which is averaged out in the structure that is given."]}, "run_times": {"this_property": ["Our DFT code, r²SCAN+rVV10 single point with Bader charges (28 atoms, 200 k-points, spin-polarised): 9.5 min on 16 vCPUs (Intel Xeon)."]}}